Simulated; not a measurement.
{"material": "I-42d SiO₂(100) on F-43m CdSe(110)", "family": "junctions of semiconductors and insulators", "design": {"substrate": "CdSe F-43m", "film": "SiO2 I-42d", "fit": 1}, "method": "One abrupt interface between two stoichiometric slabs in vacuum, at 0 K, with the film strained to the substrate. Indices are on the axes of each space group's standard setting. Each crystal was relaxed beforehand in r²SCAN+rVV10 in VASP. The learned potential PET-MAD ranked its faces and endings, and with D3 chose the arrangement, and but for magnetic metals and some other magnets set the film's thinning and inner displacements and each slab's far face, which DFT holds as they are. r²SCAN+rVV10 in our DFT code (PAW, 480 eV, dipole correction) relaxed up to 6 Å on each side of the interface, and the same atoms of each slab alone, for up to three pairs of endings. The values are those of the pair with the highest work of separation less the cost of its two cuts, which is the potential's less what the bare slabs gain in DFT. That pair's bare film is then compared, by its shape, with a table, made once beforehand, of the substrates that this library's calculations relaxed for the same cut of its face. Here the most like of them lies clearly above the lowest in a cell that tiles this one, of those with no more paired anions. So the film is also started from that lowest slab, strained to fit, and relaxed and run in the same way as the search's. It ends 0.94 J/m² lower, so the work of separation, the film's bare levels and the dipole are that film's. The field that carries the film's band edges to the interface in the joined cell is still fitted with the search's own film. Band edges are those of the unstrained bulk crystals in HSE06, plus any spin–orbit shift, lined up by the atoms' potentials in each slab's middle, and followed to the interface along any field there. The spin–orbit shifts of CdSe are from r²SCAN in VASP.", "check_against_measurements": {"summary": "The valence offsets were compared with published measurements on 103 pairs, whatever face was measured, and the conduction offsets on 40, many of them derived from measured gaps. They were 0.91 and 0.93 eV off (root mean square). Half of the valence offsets were within 0.38 eV, but 19 missed by over 1 eV, and the worst by 3.9 eV. Sorted afterwards, those with a face that is said to be made neutral by a partly filled plane, or with a warning of a field, did no better than predicting no change, and those with a gap of over 6 eV were about 1.2 eV off. The work and the dipole are unchecked. About a fifth of the library was added after this comparison: most of its magnets, ordered alloys and semimetals, every crystal of over 24 atoms, and those with Pr, Nd or a noble gas.", "properties": {"valence offset": {"bar": "missed, with a mean error in a change of 0.92 eV, against a bar of 0.35 and 1.76 for predicting no change", "least_change_taken_as_resolved": "0.95 eV"}, "conduction offset": {"bar": "missed, with a mean error in a change of 0.70 eV, against a bar of 0.35 and 1.42 for predicting no change", "least_change_taken_as_resolved": "0.95 eV"}}}, "known_limit": "Our DFT code often warns that a k-mesh, which is shifted off Γ, lacks the crystal's symmetry. For 107 bulk crystals with that warning, the HSE06 gaps were within 0.1 eV of VASP's. Its effect on the slabs is untested.", "warnings": ["Nothing tests how far the two crystals would react in time, or whether this interface could be grown. Other faces, endings or oxygen contents can give very different values."], "caution": "Some of these results are doubtful; see the notes after them.", "substrate": {"formula": "CdSe", "space_group": "F-43m", "lattice_lengths_A": [6.111, 6.111, 6.111], "face": "(110)", "cells_in_the_ending": 1, "outer_planes_before_relaxing": "CdSe, CdSe at 2.2 Å", "on_the_relaxed_bare_face": "each element's outermost atom lies at a depth of 0.0 Å for Se and 0.7 Å for Cd", "hse06_gap_eV": 1.39, "r2scan_rvv10_gap_without_spin_orbit_coupling_eV": 1.01, "spin_orbit_coupling_included": true, "bare_ionisation_energy_eV": 6.18, "bare_electron_affinity_eV": 4.79}, "film": {"formula": "SiO2", "space_group": "I-42d", "lattice_lengths_A": [4.886, 4.886, 7.298], "face": "(100)", "cells_in_the_ending": 1, "outer_planes_before_relaxing": "O, O at 0.7 Å, Si₂ at 1.2 Å, O at 1.7 Å (the cut goes through a plane of O₂, and leaves it partly filled, with O)", "on_the_relaxed_bare_face": "each element's outermost atom lies at a depth of 0.0 Å for O and 1.2 Å for Si", "note": "The lattice lengths are the unstrained crystal's, and the bare levels the strained film's.", "hse06_gap_eV": 7.83, "r2scan_rvv10_gap_without_spin_orbit_coupling_eV": 6.53, "spin_orbit_coupling_included": false, "bare_ionisation_energy_eV": 9.75, "bare_electron_affinity_eV": 1.92}, "fit": "3 cells of SiO₂(100) on 4 of CdSe(110), with [011] along [1-10], in 105.6 Å² and 232 atoms; the film is strained by +2.1% and −3.3% in the plane and +1.3% along its normal", "values": {"valence_offset_eV": null, "conduction_offset_eV": null, "work_of_separation_J_per_m2": null, "shortest_distance_across_A": 1.83, "interface_dipole_eV": null, "alignment": null}, "standard_errors": {}, "definitions": {"valence_offset_eV": "The film's valence edge less the substrate's.", "conduction_offset_eV": "The film's conduction edge less the substrate's.", "work_of_separation_J_per_m2": "The energy to part the interface into two relaxed slabs, with the film still strained.", "shortest_distance_across_A": "The shortest distance between an atom of the substrate and one of the film.", "interface_dipole_eV": "How far joining raises the film's levels against the substrate's, from where a common vacuum level puts them."}, "search": ["CdSe ends, before relaxing and in one cell of its face, in CdSe, CdSe at 2.2 Å", "SiO₂ ends, before relaxing and in one cell of its face, in O, O at 0.7 Å, Si₂ at 1.2 Å, O at 1.7 Å (the cut goes through a plane of O₂, and leaves it partly filled, with O)"], "other_endings": [], "bonding": "shortest distance across 1.83 Å (O–Se, the film's atom first); contacts within 1.17 times their covalent radii and 0.7 Å of both atoms' shortest: O–Se 0.9 per nm² at 1.83 Å, O–Cd 1.9 per nm² at 2.02–2.07 Å, Si–Se 1.9 per nm² at 2.28–2.35 Å, Si–Cd 0.9 per nm² at 2.50 Å", "structure": {"cell_A": [[8.642, 0.0, 0.0], [0.0, 12.222, 0.0], [0.0, 0.0, 56.0]], "symbols": "Cd Se Cd Se Cd Se Cd Se Cd Se Cd Se Cd Se Cd Se Cd Se Cd Se Cd Se Cd Se Cd Se Cd Se Cd Se Cd Se Cd Se Cd Se Cd Se Cd Se Cd Se Cd Se Cd Se Cd Se Cd Se Cd Se Cd Se Cd Se Cd Se Cd Se Cd Se Cd Se Cd Se Cd Se Cd Se Cd Se Cd Se Cd Se Cd Se Cd Se Cd Se Cd Se Cd Se Cd Se O O Si Si O O O O Si Si O O O O Si Si O O O O Si Si O O O O Si Si O O O O Si Si O O O O Si Si O O O O Si Si O O O O Si Si O O O O Si Si O O O O Si Si O O O O Si Si O O O O Si Si O O O O Si Si O O O O Si Si O O O O Si Si O O O O Si Si O O O O Si Si O O O O Si Si O O O O Si Si O O O O Si Si O O O O Si Si O O O O Si Si O O O O Si Si O O", "substrate_atoms": 88, "positions_from_the_learned_potential_A": [[0.0, 0.48, 7.25], [2.17, 1.69, 6.52], [2.17, 3.07, 8.74], [0.0, 4.6, 8.91], [0.01, 0.04, 11.07], [2.16, 1.57, 10.98], [2.16, 3.06, 13.18], [0.0, 4.58, 13.18], [0.0, 0.0, 15.34], [2.16, 1.53, 15.34], [2.16, 3.06, 17.5], [0.0, 4.58, 17.5], [0.0, 0.0, 19.66], [2.16, 1.53, 19.66], [2.16, 3.06, 21.82], [0.0, 4.58, 21.82], [8.61, 12.08, 24.13], [2.17, 1.36, 23.94], [2.31, 3.41, 25.5], [0.08, 4.71, 25.7], [0.24, 11.7, 28.54], [3.28, 3.33, 29.06], [0.0, 6.59, 7.25], [2.17, 7.8, 6.52], [2.17, 9.18, 8.74], [0.0, 10.71, 8.91], [0.01, 6.15, 11.07], [2.16, 7.68, 10.98], [2.16, 9.17, 13.18], [0.0, 10.69, 13.18], [0.0, 6.11, 15.34], [2.16, 7.64, 15.34], [2.16, 9.17, 17.5], [0.0, 10.69, 17.5], [0.0, 6.11, 19.66], [2.16, 7.64, 19.66], [2.16, 9.17, 21.82], [0.0, 10.69, 21.82], [8.63, 6.46, 23.73], [2.26, 7.73, 24.0], [2.27, 9.11, 26.29], [8.61, 10.47, 26.29], [8.39, 4.73, 28.22], [1.84, 7.1, 28.06], [4.33, 0.48, 7.25], [6.49, 1.69, 6.52], [6.49, 3.07, 8.74], [4.32, 4.6, 8.91], [4.33, 0.04, 11.07], [6.49, 1.57, 10.98], [6.48, 3.06, 13.18], [4.32, 4.58, 13.18], [4.32, 0.0, 15.34], [6.48, 1.53, 15.34], [6.48, 3.06, 17.5], [4.32, 4.58, 17.5], [4.32, 0.0, 19.66], [6.48, 1.53, 19.66], [6.48, 3.06, 21.82], [4.32, 4.58, 21.82], [4.28, 11.87, 24.2], [6.4, 1.24, 23.72], [6.62, 2.91, 25.65], [4.58, 4.6, 25.84], [5.37, 1.82, 29.02], [7.58, 1.99, 27.83], [4.33, 6.59, 7.25], [6.49, 7.8, 6.52], [6.49, 9.18, 8.74], [4.32, 10.71, 8.91], [4.33, 6.15, 11.07], [6.49, 7.68, 10.98], [6.48, 9.17, 13.18], [4.32, 10.69, 13.18], [4.32, 6.11, 15.34], [6.48, 7.64, 15.34], [6.48, 9.17, 17.5], [4.32, 10.69, 17.5], [4.32, 6.11, 19.66], [6.48, 7.64, 19.66], [6.48, 9.17, 21.82], [4.32, 10.69, 21.82], [4.47, 6.29, 23.82], [6.5, 7.9, 24.16], [6.26, 9.15, 26.68], [4.23, 10.79, 26.57], [4.21, 5.77, 28.2], [6.34, 7.32, 28.74], [2.88, 3.41, 49.48], [2.78, 11.86, 48.98], [1.18, 11.42, 48.54], [3.91, 0.2, 48.05], [4.42, 1.66, 48.05], [4.69, 11.45, 47.1], [1.17, 12.17, 47.05], [7.21, 11.95, 46.42], [5.81, 11.39, 45.88], [0.05, 0.16, 45.91], [5.85, 9.85, 45.43], [3.26, 3.31, 44.62], [5.32, 0.08, 44.65], [2.86, 11.88, 43.93], [4.31, 3.21, 43.4], [4.3, 0.16, 43.4], [4.31, 1.69, 42.87], [4.71, 11.44, 42.16], [1.01, 0.08, 42.16], [7.18, 11.88, 41.45], [5.75, 11.36, 40.92], [8.62, 0.16, 40.92], [5.75, 9.84, 40.4], [3.27, 3.29, 39.68], [5.33, 0.08, 39.68], [2.86, 11.88, 38.98], [4.31, 3.21, 38.45], [4.3, 0.16, 38.45], [4.31, 1.69, 37.92], [4.71, 11.44, 37.21], [1.01, 0.08, 37.21], [7.18, 11.88, 36.51], [5.75, 11.36, 35.98], [8.62, 0.16, 35.98], [5.75, 9.84, 35.46], [3.27, 3.31, 34.71], [5.28, 0.09, 34.77], [2.88, 11.68, 33.88], [4.34, 3.07, 33.53], [4.33, 0.03, 33.47], [4.21, 1.57, 32.96], [4.99, 11.31, 32.35], [0.98, 0.0, 32.17], [7.15, 0.11, 31.26], [5.77, 11.51, 30.93], [0.07, 0.4, 30.89], [6.21, 10.0, 30.44], [4.87, 12.21, 29.85], [5.76, 7.48, 49.48], [5.66, 3.71, 48.98], [4.07, 3.27, 48.54], [6.79, 4.27, 48.05], [7.3, 5.74, 48.05], [7.57, 3.3, 47.1], [4.05, 4.02, 47.05], [1.45, 3.81, 46.42], [0.05, 3.24, 45.88], [2.93, 4.23, 45.91], [0.09, 1.7, 45.43], [6.14, 7.38, 44.62], [8.2, 4.15, 44.65], [5.74, 3.73, 43.93], [7.19, 7.29, 43.4], [7.18, 4.24, 43.4], [7.19, 5.76, 42.87], [7.6, 3.29, 42.16], [3.89, 4.16, 42.16], [1.42, 3.73, 41.45], [8.63, 3.21, 40.92], [2.86, 4.24, 40.92], [8.63, 1.69, 40.4], [6.16, 7.37, 39.68], [8.21, 4.16, 39.68], [5.74, 3.73, 38.98], [7.19, 7.29, 38.45], [7.18, 4.24, 38.45], [7.19, 5.76, 37.92], [7.6, 3.29, 37.21], [3.89, 4.16, 37.21], [1.42, 3.73, 36.51], [8.63, 3.21, 35.98], [2.86, 4.24, 35.98], [8.62, 1.69, 35.44], [6.13, 7.44, 34.67], [8.18, 4.24, 34.83], [5.79, 3.45, 34.11], [7.05, 7.18, 33.37], [7.16, 4.14, 33.6], [6.93, 5.62, 33.02], [7.8, 3.21, 32.46], [4.13, 4.02, 32.22], [1.59, 4.02, 31.71], [0.12, 3.48, 31.19], [3.03, 4.33, 31.1], [0.36, 1.97, 30.61], [8.14, 4.56, 30.22], [0.0, 11.56, 49.48], [8.54, 7.78, 48.98], [6.95, 7.34, 48.54], [1.02, 8.35, 48.05], [1.54, 9.81, 48.05], [1.81, 7.37, 47.1], [6.93, 8.1, 47.05], [4.33, 7.88, 46.42], [2.93, 7.31, 45.88], [5.81, 8.3, 45.91], [2.97, 5.78, 45.43], [0.38, 11.46, 44.62], [2.44, 8.22, 44.65], [8.62, 7.8, 43.93], [1.43, 11.36, 43.4], [1.42, 8.31, 43.4], [1.42, 9.84, 42.87], [1.83, 7.37, 42.16], [6.77, 8.23, 42.16], [4.3, 7.8, 41.45], [2.87, 7.29, 40.92], [5.74, 8.31, 40.92], [2.87, 5.76, 40.4], [0.39, 11.44, 39.68], [2.45, 8.23, 39.68], [8.62, 7.8, 38.98], [1.43, 11.36, 38.45], [1.42, 8.31, 38.45], [1.42, 9.84, 37.92], [1.83, 7.37, 37.21], [6.77, 8.23, 37.21], [4.3, 7.8, 36.51], [2.87, 7.29, 35.98], [5.74, 8.31, 35.98], [2.88, 5.76, 35.45], [0.41, 11.48, 34.71], [2.33, 8.21, 34.76], [8.55, 7.64, 33.76], [1.38, 11.32, 33.43], [1.37, 8.26, 33.47], [1.25, 9.78, 32.95], [2.04, 7.42, 32.28], [6.58, 7.95, 32.02], [4.2, 8.32, 30.96], [2.85, 7.43, 30.9], [5.79, 8.48, 30.72], [3.29, 5.89, 30.64], [1.91, 7.97, 29.69]], "relaxed_positions_A": [[0.0, 0.48, 7.25], [2.17, 1.69, 6.52], [2.17, 3.07, 8.74], [0.0, 4.6, 8.91], [0.01, 0.04, 11.07], [2.16, 1.57, 10.98], [2.16, 3.06, 13.18], [0.0, 4.58, 13.18], [0.0, 0.0, 15.34], [2.16, 1.53, 15.34], [2.16, 3.06, 17.5], [0.0, 4.58, 17.5], [0.0, 0.0, 19.66], [2.16, 1.53, 19.66], [2.16, 3.06, 21.82], [0.0, 4.58, 21.82], [8.61, 12.07, 24.13], [2.18, 1.35, 23.94], [2.33, 3.39, 25.52], [0.1, 4.71, 25.71], [0.22, 11.7, 28.57], [3.25, 3.34, 29.06], [0.0, 6.59, 7.25], [2.17, 7.8, 6.52], [2.17, 9.18, 8.74], [0.0, 10.71, 8.91], [0.01, 6.15, 11.07], [2.16, 7.68, 10.98], [2.16, 9.17, 13.18], [0.0, 10.69, 13.18], [0.0, 6.11, 15.34], [2.16, 7.64, 15.34], [2.16, 9.17, 17.5], [0.0, 10.69, 17.5], [0.0, 6.11, 19.66], [2.16, 7.64, 19.66], [2.16, 9.17, 21.82], [0.0, 10.69, 21.82], [8.63, 6.45, 23.73], [2.26, 7.72, 24.0], [2.28, 9.12, 26.29], [8.61, 10.48, 26.29], [8.42, 4.72, 28.23], [1.84, 7.1, 28.06], [4.33, 0.48, 7.25], [6.49, 1.69, 6.52], [6.49, 3.07, 8.74], [4.32, 4.6, 8.91], [4.33, 0.04, 11.07], [6.49, 1.57, 10.98], [6.48, 3.06, 13.18], [4.32, 4.58, 13.18], [4.32, 0.0, 15.34], [6.48, 1.53, 15.34], [6.48, 3.06, 17.5], [4.32, 4.58, 17.5], [4.32, 0.0, 19.66], [6.48, 1.53, 19.66], [6.48, 3.06, 21.82], [4.32, 4.58, 21.82], [4.29, 11.87, 24.2], [6.41, 1.24, 23.72], [6.66, 2.92, 25.64], [4.59, 4.58, 25.83], [5.36, 1.81, 29.04], [7.56, 1.98, 27.84], [4.33, 6.59, 7.25], [6.49, 7.8, 6.52], [6.49, 9.18, 8.74], [4.32, 10.71, 8.91], [4.33, 6.15, 11.07], [6.49, 7.68, 10.98], [6.48, 9.17, 13.18], [4.32, 10.69, 13.18], [4.32, 6.11, 15.34], [6.48, 7.64, 15.34], [6.48, 9.17, 17.5], [4.32, 10.69, 17.5], [4.32, 6.11, 19.66], [6.48, 7.64, 19.66], [6.48, 9.17, 21.82], [4.32, 10.69, 21.82], [4.46, 6.29, 23.82], [6.49, 7.89, 24.15], [6.28, 9.14, 26.67], [4.25, 10.8, 26.57], [4.23, 5.76, 28.2], [6.35, 7.32, 28.75], [2.88, 3.42, 49.47], [2.77, 11.86, 48.97], [1.18, 11.42, 48.53], [3.9, 0.2, 48.05], [4.41, 1.67, 48.04], [4.69, 11.45, 47.09], [1.16, 12.18, 47.05], [7.21, 11.96, 46.41], [5.8, 11.39, 45.87], [0.05, 0.16, 45.9], [5.85, 9.85, 45.42], [3.25, 3.31, 44.61], [5.31, 0.08, 44.64], [2.86, 11.88, 43.92], [4.3, 3.22, 43.39], [4.29, 0.17, 43.39], [4.3, 1.69, 42.86], [4.71, 11.45, 42.15], [1.0, 0.09, 42.15], [7.18, 11.88, 41.45], [5.74, 11.37, 40.92], [8.61, 0.17, 40.92], [5.74, 9.84, 40.39], [3.27, 3.3, 39.68], [5.33, 0.09, 39.68], [2.86, 11.88, 38.97], [4.3, 3.22, 38.44], [4.29, 0.17, 38.44], [4.3, 1.69, 37.92], [4.71, 11.45, 37.2], [1.0, 0.09, 37.2], [7.18, 11.88, 36.5], [5.74, 11.37, 35.97], [8.61, 0.17, 35.97], [5.74, 9.84, 35.45], [3.26, 3.31, 34.71], [5.27, 0.11, 34.78], [2.88, 11.68, 33.89], [4.34, 3.07, 33.52], [4.32, 0.04, 33.47], [4.2, 1.57, 32.96], [4.99, 11.3, 32.37], [0.96, 0.02, 32.19], [7.14, 0.13, 31.27], [5.77, 11.51, 30.94], [0.06, 0.4, 30.89], [6.21, 10.0, 30.44], [4.85, 12.21, 29.88], [5.76, 7.49, 49.47], [5.65, 3.71, 48.97], [4.06, 3.27, 48.53], [6.78, 4.28, 48.05], [7.29, 5.74, 48.04], [7.57, 3.3, 47.09], [4.04, 4.03, 47.05], [1.44, 3.81, 46.41], [0.04, 3.24, 45.87], [2.93, 4.23, 45.9], [0.08, 1.71, 45.42], [6.13, 7.39, 44.61], [8.19, 4.15, 44.64], [5.74, 3.73, 43.92], [7.18, 7.29, 43.39], [7.17, 4.24, 43.39], [7.18, 5.77, 42.86], [7.59, 3.3, 42.15], [3.89, 4.16, 42.15], [1.42, 3.73, 41.45], [8.62, 3.22, 40.92], [2.85, 4.24, 40.92], [8.62, 1.69, 40.39], [6.15, 7.37, 39.68], [8.21, 4.16, 39.68], [5.74, 3.73, 38.97], [7.18, 7.29, 38.44], [7.17, 4.24, 38.44], [7.18, 5.77, 37.92], [7.59, 3.3, 37.2], [3.89, 4.16, 37.2], [1.42, 3.73, 36.5], [8.62, 3.22, 35.97], [2.85, 4.24, 35.97], [8.61, 1.7, 35.44], [6.13, 7.44, 34.67], [8.18, 4.25, 34.82], [5.79, 3.44, 34.12], [7.05, 7.18, 33.37], [7.15, 4.14, 33.59], [6.92, 5.62, 33.01], [7.79, 3.2, 32.46], [4.13, 4.03, 32.22], [1.59, 4.01, 31.73], [0.13, 3.46, 31.19], [3.02, 4.33, 31.1], [0.37, 1.97, 30.6], [8.15, 4.55, 30.23], [-0.0, 11.56, 49.47], [8.53, 7.79, 48.97], [6.94, 7.35, 48.53], [1.02, 8.35, 48.05], [1.53, 9.82, 48.04], [1.8, 7.38, 47.09], [6.92, 8.1, 47.05], [4.32, 7.89, 46.41], [2.92, 7.32, 45.87], [5.81, 8.31, 45.9], [2.96, 5.78, 45.42], [0.37, 11.46, 44.61], [2.43, 8.23, 44.64], [8.62, 7.81, 43.92], [1.42, 11.37, 43.39], [1.41, 8.32, 43.39], [1.42, 9.84, 42.86], [1.83, 7.37, 42.15], [6.77, 8.24, 42.15], [4.3, 7.81, 41.45], [2.86, 7.29, 40.92], [5.73, 8.32, 40.92], [2.86, 5.77, 40.39], [0.39, 11.45, 39.68], [2.45, 8.24, 39.68], [8.62, 7.81, 38.97], [1.42, 11.37, 38.44], [1.41, 8.32, 38.44], [1.42, 9.84, 37.92], [1.83, 7.37, 37.2], [6.77, 8.24, 37.2], [4.3, 7.81, 36.5], [2.86, 7.29, 35.97], [5.73, 8.32, 35.97], [2.88, 5.77, 35.44], [0.4, 11.47, 34.72], [2.32, 8.22, 34.76], [8.56, 7.63, 33.76], [1.37, 11.32, 33.43], [1.36, 8.27, 33.46], [1.24, 9.78, 32.95], [2.05, 7.43, 32.28], [6.57, 7.96, 32.03], [4.2, 8.32, 30.96], [2.85, 7.43, 30.9], [5.79, 8.48, 30.72], [3.27, 5.88, 30.64], [1.91, 7.96, 29.68]], "largest_force_eV_per_A": 0.067}, "notes_on_the_results": {"warnings": ["Alone, the slab of SiO₂ has states deep in its gap, as a face that isn't fully reconstructed does. Its bare levels, the dipole and the work may therefore be far from a real surface's, and so may the line-up where the crystals hardly bond.", "The joined cell has rearranged, moving an atom of Se in CdSe by 2.2 Å, and another search could end elsewhere.", "Alone, the slab of SiO₂ has rearranged, moving an atom of O by 2.0 Å. Its bare levels are that slab's, and the work is measured against it.", "The joined cell is the search's own, and wasn't started again from the lower bare film, so it may not be the lowest. A lower one would have a higher work, and could have another line-up and dipole.", "The comparison with measurements had each search's own bare slabs and joined cell, so it doesn't test a work that is found this way."], "why_null": "Values of valence_offset_eV, conduction_offset_eV, work_of_separation_J_per_m2, interface_dipole_eV and alignment that aren't known to be sound are left out."}, "run_times": ["structure search with the learned potential PET-MAD and D3 (232 atoms): 585 s on 16 vCPUs (Intel Xeon).", "r²SCAN+rVV10 potentials and edges of a bulk crystal in our DFT code, 2 runs (2 to 6 atoms): 6 s each on 16 vCPUs (AMD EPYC, Intel Xeon).", "HSE06 band edges of a bulk crystal in our DFT code, 2 runs (2 to 6 atoms): 8 to 11 s each on 16 vCPUs (AMD EPYC, Intel Xeon).", "r²SCAN+rVV10 relaxation of a slab in our DFT code, 3 runs (88 to 232 atoms): 94 to 640 s each on 16 vCPUs (AMD EPYC).", "r²SCAN+rVV10 single point of a slab in our DFT code, 3 runs (88 to 232 atoms): 148 to 595 s each on 16 vCPUs (AMD EPYC).", "r²SCAN+rVV10 relaxation of the film that starts from the table's slab in our DFT code (144 atoms): 195 s on 16 vCPUs (Intel Xeon).", "r²SCAN+rVV10 single point of the film that starts from the table's slab in our DFT code (144 atoms): 101 s on 16 vCPUs (Intel Xeon).", "HSE06 band edges of CdSe, at listed points and over the zone, in our DFT code (2 atoms): 10 s on 16 vCPUs (AMD EPYC).", "HSE06 band edges of SiO₂, at listed points and over the zone, in our DFT code (6 atoms): 9 s on 16 vCPUs (AMD EPYC)."]}